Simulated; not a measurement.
{"material": "amorphous As₁₄Si₇S₇₉", "family": "chalcogenide glasses", "design": {"Ge": 0, "As": 14, "Sb": 0, "Si": 7, "Ga": 0, "chalcogens": {"S": 100}}, "nominal_atomic_percent": {"As": 14, "Si": 7, "S": 79.0}, "method": "One small cell of this glass, which a learned potential quenched from the melt. r²SCAN-D3 in the DFT code relaxed the atoms without spin, in a cell whose volume the potential had set, and HSE06 was run on the result. A gap lies between a cell's highest filled and lowest empty levels at Γ. The gap without tail states leaves about four orbitals per hundred atoms out of each band. The formation energy is from the elements' crystals, with no correction. The quench is many orders of magnitude faster than any real melt's, and the glass has no hydrogen or pores, so a deposited film may be denser or lighter. This composition may crystallise or unmix when it is really melted. In tests r²SCAN-D3 lowered the potential's resting cells by 20 to 75 meV/atom, so the potential's structures are approximate.", "check_against_measurements": "None of these values has been checked against measurements.", "atoms_in_the_cell": {"As": 12, "S": 65, "Si": 6}, "shows_crystalline_order": false, "formation_energy_ev_per_atom": -0.121, "r2scan_gap_ev": 1.216, "r2scan_gap_without_tail_states_ev": 2.292, "hse06_gap_ev": 1.851, "hse06_gap_without_tail_states_ev": 2.971, "relaxation": {"converged": true, "steps": 54, "energy_change_ev": -4.387, "largest_force_left_ev_per_angstrom": 0.045}, "structure_from_the_learned_potential": {"cubic_cell_side_angstrom": 13.28, "positions_angstrom": {"As": [[7.0, 4.854, 8.739], [3.73, 5.657, 2.861], [5.722, 12.466, 0.486], [1.867, 3.945, 9.092], [5.299, 2.232, 12.352], [13.186, 11.616, 0.624], [1.021, 3.387, 2.087], [2.997, 11.691, 5.103], [9.188, 4.811, 6.458], [10.386, 0.162, 1.312], [8.783, 7.966, 4.202], [12.453, 6.32, 11.915]], "S": [[7.781, 6.394, 7.271], [0.879, 9.961, 7.128], [5.785, 13.28, 10.931], [4.414, 0.603, 7.254], [9.049, 11.82, 10.74], [3.416, 12.365, 0.5], [1.585, 5.167, 3.373], [2.703, 12.734, 7.11], [10.374, 9.395, 5.003], [1.874, 3.525, 6.844], [2.82, 0.239, 12.201], [5.211, 7.745, 9.484], [3.044, 2.375, 1.956], [10.966, 5.091, 7.878], [6.241, 8.564, 11.023], [7.643, 7.542, 1.083], [11.381, 0.649, 12.388], [10.15, 6.239, 12.039], [6.511, 5.061, 12.361], [1.621, 8.019, 7.213], [10.216, 6.46, 3.228], [5.892, 12.865, 6.279], [8.668, 1.032, 4.234], [12.283, 12.773, 2.344], [10.614, 2.338, 2.027], [8.435, 9.074, 2.24], [12.8, 1.834, 8.434], [8.148, 3.21, 7.674], [9.835, 4.822, 0.192], [2.861, 7.515, 0.506], [6.714, 5.249, 4.16], [0.208, 6.959, 8.208], [4.343, 10.186, 2.45], [12.647, 7.163, 0.718], [5.087, 8.702, 3.725], [5.73, 11.705, 2.677], [4.713, 4.399, 13.099], [12.85, 4.101, 12.379], [7.503, 4.291, 2.483], [6.401, 11.297, 7.538], [9.844, 9.139, 8.515], [9.917, 12.116, 7.229], [1.251, 9.383, 11.711], [3.862, 12.772, 10.588], [0.732, 9.927, 1.94], [3.45, 7.538, 4.141], [1.933, 13.251, 3.797], [10.445, 2.068, 4.032], [1.139, 1.89, 9.701], [6.152, 1.351, 0.985], [8.946, 12.576, 3.292], [1.034, 10.492, 5.177], [4.067, 3.403, 9.444], [12.192, 11.482, 9.95], [7.218, 3.247, 11.663], [1.449, 4.101, 13.2], [4.833, 9.763, 11.975], [11.261, 10.58, 13.218], [3.323, 1.511, 3.808], [7.242, 9.963, 6.183], [3.484, 6.968, 10.353], [4.875, 4.425, 4.438], [0.249, 2.281, 6.556], [12.204, 6.276, 6.708], [4.936, 4.385, 7.838]], "Si": [[10.983, 12.003, 11.641], [9.325, 10.132, 6.693], [8.81, 5.862, 1.771], [3.162, 8.425, 11.891], [0.981, 8.512, 0.385], [10.262, 11.148, 9.1]]}}, "structure_relaxed_by_dft": {"cubic_cell_side_angstrom": 13.28, "positions_angstrom": {"As": [[6.494, 4.63, 8.76], [4.071, 5.638, 2.845], [5.613, 12.225, 0.709], [2.506, 3.303, 9.251], [5.575, 1.927, 12.131], [12.577, 12.014, 0.514], [1.147, 3.759, 2.277], [1.984, 11.576, 4.077], [8.896, 5.708, 6.92], [9.93, 0.711, 1.881], [8.924, 8.037, 3.829], [12.904, 5.979, 11.807]], "S": [[7.459, 6.653, 8.446], [0.251, 10.718, 6.921], [5.624, 13.24, 10.992], [3.556, 12.064, 7.221], [9.066, 12.474, 10.307], [3.275, 12.069, 0.309], [2.06, 5.234, 3.742], [3.446, 10.746, 5.674], [10.335, 9.476, 4.816], [1.131, 4.687, 8.137], [2.808, 0.384, 12.433], [4.711, 7.194, 9.773], [2.621, 2.0, 2.393], [10.934, 5.361, 7.89], [5.957, 8.343, 10.91], [8.592, 7.302, 0.721], [11.696, 0.711, 12.398], [10.792, 5.108, 11.791], [7.438, 4.541, 11.94], [1.045, 8.923, 7.695], [10.373, 6.169, 3.509], [5.533, 12.654, 7.223], [8.15, 1.606, 4.638], [11.415, 12.439, 2.448], [10.662, 2.619, 3.058], [9.39, 8.883, 1.796], [12.886, 2.013, 7.988], [8.164, 3.658, 7.489], [10.649, 4.233, 0.371], [2.698, 7.902, 0.97], [7.085, 4.902, 3.743], [12.788, 7.949, 8.516], [4.396, 10.079, 2.479], [12.691, 6.865, 0.568], [5.691, 8.469, 2.843], [5.42, 11.793, 2.966], [6.446, 4.741, 0.363], [0.549, 3.898, 12.283], [7.94, 4.12, 1.993], [6.511, 10.963, 7.836], [9.681, 9.526, 8.392], [9.892, 12.306, 6.747], [1.119, 9.268, 11.772], [3.594, 13.25, 10.564], [13.202, 9.891, 1.883], [4.708, 7.341, 4.236], [1.321, 0.271, 4.951], [10.063, 2.275, 4.995], [1.34, 1.348, 8.913], [5.881, 1.168, 0.966], [8.618, 13.186, 3.618], [0.157, 10.469, 4.907], [4.029, 2.887, 7.558], [12.143, 11.961, 9.501], [7.722, 2.513, 11.56], [2.109, 4.25, 0.253], [4.569, 9.733, 11.599], [11.116, 10.747, 12.614], [2.855, 1.501, 4.362], [7.144, 10.047, 6.06], [3.482, 6.47, 11.296], [5.315, 3.97, 3.924], [0.395, 3.352, 6.706], [12.071, 6.73, 6.898], [4.751, 4.78, 7.295]], "Si": [[10.991, 12.405, 11.273], [9.227, 10.3, 6.462], [9.606, 5.639, 1.634], [3.004, 8.375, 12.21], [0.697, 8.593, 0.504], [10.208, 11.581, 8.732]]}}, "run_times": ["a learned potential's quench at 0.5 K/ps in LAMMPS, 4 melts to a run, 4 runs (400 atoms): 4,640 to 7,470 s each on 4 vCPUs (AMD EPYC, Intel Xeon).", "a learned potential's quench of 6 small cells in LAMMPS (81 atoms): 266 s on 4 vCPUs (AMD EPYC).", "r²SCAN-D3 relaxation, 6 runs (78 to 83 atoms): 183 to 413 s each on 16 vCPUs (Intel Xeon).", "r²SCAN-D3 single point, 6 runs (78 to 83 atoms): 9 to 19 s each on 16 vCPUs (Intel Xeon).", "HSE06 single point, 5 runs (78 to 83 atoms): 22 to 50 s each on 16 vCPUs (Intel Xeon).", "HSE06 single point (83 atoms): 190 s on 16 vCPUs (Intel Xeon)."]}